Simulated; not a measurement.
{"formula": "SrSc2(SeO3)4", "space_group": "P-1", "property": "band gap", "method": {"name": "HSE06, without phonons or spin–orbit coupling, but for the values that name the coupling", "program": "dft"}, "notes": ["Coordinates of k are in the reciprocal axes of the conventional cell."], "structure": {"cell": {"a": 5.323, "b": 7.026, "c": 7.769, "alpha": 85.86, "beta": 89.14, "gamma": 84.6}, "sites": [["Sr", "1a", 0, 0, 0], ["Sc", "1b", 0, 0, 0.5], ["Sc", "1e", 0.5, 0.5, 0], ["Se", "2i", 0.0111, 0.5472, 0.7337], ["Se", "2i", 0.478, 0.1924, 0.6921], ["O", "2i", 0.023, 0.7098, 0.5642], ["O", "2i", 0.1489, 0.6528, 0.8983], ["O", "2i", 0.2365, 0.9385, 0.2835], ["O", "2i", 0.2837, 0.0168, 0.6795], ["O", "2i", 0.3016, 0.4285, 0.2198], ["O", "2i", 0.4161, 0.2388, 0.9029]], "relaxed_in": "r²SCAN", "starting_structure": "a guess, made by putting other elements into another crystal's structure, and relaxing or resizing it with learned potentials"}, "values": {"band_gap_eV": 5.63, "gap_type": "direct", "valence_top_at": "zone-boundary point k = (0.5, 0.5, 0)", "conduction_bottom_at": "zone-boundary point k = (0.5, 0.5, 0)", "least_direct_gap_eV": 5.63, "band_gap_with_spin_orbit_eV": 5.63}, "ground_state": {"method": "r²SCAN", "program": "dft", "energy_above_hull_meV_per_atom": 2, "band_gap_eV": 4.53, "magnetic_order": "none"}, "notes_on_the_results": {"notes": ["Spin–orbit coupling doesn't change the gap in r²SCAN on this structure, and so is taken not to change HSE06's."], "on_the_method": {"known_error": "In our tests on crystals other than halides to which it gave 4 to 6 eV, HSE06 missed 14 measured band gaps by 0.4 eV on average, nearly always too narrow, and 28 edges of absorption by as much, either way."}}, "run_times": {"this_property": ["HSE06 single point with band energies (19 atoms, 24 k-points, bands at 6 k-points): 33 s on 16 vCPUs (AMD EPYC).", "r²SCAN+SOC single point with band energies (19 atoms, 36 k-points, with a search for the band edges over many further k-points): 22 s on 16 vCPUs (AMD EPYC).", "Together these used 15 vCPU-minutes.", "Of these, the runs added for a study of the band edges with spin–orbit coupling (methods run: r²SCAN+SOC) used 5.9 vCPU-minutes.", "A calculation may also rest on runs that weren't added for it."]}}